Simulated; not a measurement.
{"reaction": "Co(acac)2 + Al(CH3)2Cl → Co(acac)Cl + Al(acac)(CH3)2", "what": "Exchange of ligands in the gas: acac on Co changes places with Cl on the Al of Al(CH3)2Cl.", "abbreviations": {"acac": "acetylacetonate, C5H7O2"}, "about": "One reaction of two uncharged molecules in the gas. The first is a precursor for atomic layer or chemical vapour deposition, a fragment of one or the product of its earlier exchanges, and the other a co-reactant, etchant, by-product or radical that it may meet. Such reactions run where doses overlap, and are only analogues of those on a surface. The reaction was listed by rule, so the same pair may react faster in another way, and its molecules may never have been made. Each is taken as a monomer, though some, such as BH3 and many of Al's, dimerise. Formulas show which atoms are joined, and no multiple bonds.", "method": {"program": "PySCF 2.15.1, in Gaussian basis sets with density fitting. Elements beyond Kr have scalar-relativistic core potentials, and lighter ones no relativity.", "search": "The learned potential OrbMol-v2 searched each molecule's shapes, conformers and spins. It sought the path from random guesses with the bonds half made, and by drawing the free molecules together, and followed each saddle down on both sides. Isomers of one complex are taken to interconvert freely.", "structures": "The lowest few forms of each molecule and the lowest path's saddles were relaxed in ωB97X-D3(BJ), in def2-TZVP with def2-SVP on C and H. So were that path's intermediates, and the reactants' complex and the deepest one where the potential binds them by over 34 kJ/mol, in one whole spin. That functional also gave the harmonic vibrations (by finite differences), the dipoles, the Mayer bond orders and the Hirshfeld charges, whose free atoms are spherical, spin-restricted Hartree–Fock ones.", "energies": "Single points on those structures in def2-TZVPD, with no counterpoise correction. ωB97M-V is the main method, and each molecule has the spin that is lowest in it. Open shells are unrestricted, and so is a singlet saddle, pair's complex or molecule with a partly filled d shell, where ωB97X-D3(BJ) finds that lower. Those states were tested for stability only in that functional, from which the others start. The d⁰ molecules of Cr, Ru and Os were tested too, unless a doubt says otherwise, but are taken as open shells only where all four functionals prefer that by 8 kJ/mol or more, since exact exchange favours it. Other singlet molecules are restricted and untested. r²SCAN has no exact exchange, and usually puts barriers too low. Spin–orbit coupling is left out, but for the levels of free O, OH and halogen atoms, which are from separate first-order PBE0 runs in our DFT code.", "thermal_terms": "Ideal gases at 1 bar, of rigid rotors with unscaled harmonic vibrations, each in one conformer. The entropy of modes under about 100 cm⁻¹ is damped by Grimme's formula. All the methods share these terms."}, "known_errors": ["Against measurements on small molecules, ωB97M-V missed three of our five marks. Its reaction enthalpies are off by 7 kJ/mol on average (8%) in 27 cases with no transition metal, which passed, and by 20 (24%) in 14 with one, which missed. Its 16 rates of abstraction are off threefold on average, which passed. Its 12 other rates are off twentyfold, and their changes between like cases by 106%, which missed. The worst are its only two of transition metals: Ti(NMe2)4 with NH3 is ten million times too slow, for no known reason, and Fe(CO)4 with H2, which changes spin, 20,000 times too fast. Its 20 activation energies are off by 7 kJ/mol (42%), which missed. In that order CCSD(T), which lacks that Ti case, is off by 6%, 16%, elevenfold, eightfold and 21%. Four more cases have no calculated rate. Nearly all the rates are of silanes and germanes, and none is of Mo, W, Ru, Rh or Ir, nor of an exchange between centres, a silylation, an addition to an oxo or a transfer of O.", "In 47 random cases with a rate, most of them small, a separate search from other random starts gave one over ten times higher in 1 (2%), by 300,000 times, and over ten times lower in 2.", "DFT refines only the potential's lowest saddle for a stage, unless that fails. "], "molecules": {"Co(acac)2": {"spin": "quartet", "reacting_bonds": ["Co–O 1.95 Å, order 0.48; summed over that group's 2 donor atoms, 0.97"], "charges_e": ["Co +0.43"], "dipole_D": 0.01, "symmetry_number": 4}, "Al(CH3)2Cl": {"spin": "singlet", "reacting_bonds": ["Al–Cl 2.11 Å, order 1.14"], "charges_e": ["Al +0.58"], "dipole_D": 2.18, "symmetry_number": 2}, "Co(acac)Cl": {"spin": "quartet", "reacting_bonds": ["Co–Cl 2.14 Å, order 1.01"], "charges_e": ["Co +0.42"], "dipole_D": 6.41, "symmetry_number": 2}, "Al(acac)(CH3)2": {"spin": "singlet", "reacting_bonds": ["Al–O 1.85 Å, order 0.67; summed over that group's 2 donor atoms, 1.34"], "charges_e": ["Al +0.50"], "dipole_D": 4.59, "symmetry_number": 2}}, "reaction_enthalpy_at_298_K_kJ_mol": {"ωB97M-V": -58.5, "PW6B95-D3(BJ)": -58.4, "PBE0-D3(BJ)": -55.8, "r²SCAN-D4": -60.3, "range": "4.5 kJ/mol, 8% of their mean size", "signs": "agree"}, "of_which_zero_point_kJ_mol": 1.9, "reaction_entropy_at_298_K_J_mol_K": 1.6, "ωB97M-V_reaction_free_energy_at_1_bar_kJ_mol": {"100 °C": -59.4, "200 °C": -60.1, "300 °C": -60.7, "400 °C": -61.5}, "paths": [{"whole_spin": "quartet", "tries": 200, "path": "The lowest found, which DFT didn't confirm whole, so it has no rate. A lower one may exist.", "stages": [{"no_barrier": "On the potential the free reactants can fall together into an intermediate with both the old and the new bonds with no barrier. ωB97X-D3(BJ) single points at 23 places on that approach, from +5 to -151 kJ/mol over those molecules in their lowest spins, show none over 4 kJ/mol, though one between two of them wouldn't show, and that functional and basis tend to bind more than ωB97M-V does."}, {"no_saddle_in_DFT": "The potential has one between an intermediate with both the old and the new bonds and the products' complex. Its run crashed, or ran out of time or memory."}], "lowest_complexes_found": [{"what": "the products' complex", "enthalpy_over_the_free_reactants_at_298_K_kJ_mol": {"ωB97M-V": -141.1, "PW6B95-D3(BJ)": -136.3, "PBE0-D3(BJ)": -128.8, "r²SCAN-D4": -130.9, "range": "12.3 kJ/mol, 9% of their mean size", "signs": "agree"}, "entropy_at_298_K_J_mol_K": -184.2, "parting": ["Co–O 2.01 Å, order 0.42; summed over that group's 2 donor atoms, 0.59", "Al–Cl 3.94 Å, order 0.04"], "forming": ["Co–Cl 2.23 Å, order 0.79", "Al–O 1.82 Å, order 0.63"], "other_bonds_between_the_two": ["O–Al 1.88 Å, order 0.55"], "charge_on_the_first_reactants_atoms_e": 0.36, "spin_on_them": 2.89}, {"what": "an intermediate with both the old and the new bonds", "enthalpy_over_the_free_reactants_at_298_K_kJ_mol": {"ωB97M-V": -135.4, "PW6B95-D3(BJ)": -133.0, "PBE0-D3(BJ)": -128.0, "r²SCAN-D4": -129.9, "range": "7.4 kJ/mol, 6% of their mean size", "signs": "agree"}, "entropy_at_298_K_J_mol_K": -178.0, "parting": ["Co–O 2.01 Å, order 0.42; summed over that group's 2 donor atoms, 0.60", "Al–Cl 2.25 Å, order 0.71"], "forming": ["Co–Cl 2.40 Å, order 0.48", "Al–O 1.85 Å, order 0.58"], "charge_on_the_first_reactants_atoms_e": 0.15, "spin_on_them": 2.94}, {"what": "the reactants' complex", "enthalpy_over_the_free_reactants_at_298_K_kJ_mol": {"ωB97M-V": -108.3, "PW6B95-D3(BJ)": -106.1, "PBE0-D3(BJ)": -102.8, "r²SCAN-D4": -106.1, "range": "5.5 kJ/mol, 5% of their mean size", "signs": "agree"}, "entropy_at_298_K_J_mol_K": -183.0, "parting": ["Co–O 2.01 Å, order 0.44; summed over that group's 2 donor atoms, 0.62", "Al–Cl 2.16 Å, order 1.05"], "forming": ["Co–Cl 4.45 Å, order 0.00", "Al–O 1.83 Å, order 0.59"], "other_bonds_between_the_two": ["Co–Al 2.80 Å, order 0.12", "Co–C 2.29 Å, order 0.38"], "charge_on_the_first_reactants_atoms_e": 0.18, "spin_on_them": 2.93}]}], "run_times": ["search over shapes, conformers and spins, with the learned potential OrbMol-v2 (29 atoms): 114 s on 16 vCPUs (Intel Xeon).", "ωB97X-D3(BJ) relaxations and vibrations, and single points in four functionals, in PySCF (29 atoms): 11,269 s on 16 vCPUs (Intel Xeon).", "search over shapes, conformers and spins, with the learned potential OrbMol-v2, 3 runs (10 to 23 atoms): 28 to 71 s each on 4 vCPUs (AMD EPYC, Intel Xeon).", "ωB97X-D3(BJ) relaxations and vibrations, and single points in four functionals, in PySCF (10 atoms): 141 s on 4 vCPUs (AMD EPYC).", "ωB97X-D3(BJ) relaxations and vibrations, and single points in four functionals, in PySCF, 2 runs (16 to 23 atoms): 1,598 to 5,466 s each on 8 vCPUs (AMD EPYC).", "search for a reaction's path, with the learned potential OrbMol-v2, 2 runs (39 atoms): 1,530 to 3,230 s each on 16 vCPUs (AMD EPYC, Intel Xeon).", "ωB97X-D3(BJ) single points along a path, in PySCF (39 atoms): 13,611 s on 32 vCPUs (Intel Xeon).", "a saddle search in PySCF, with no result as it passed its time limit: 60,004 s on 32 vCPUs (AMD EPYC).", "a saddle search in PySCF, with no result as it passed its time limit: 60,004 s on 60 vCPUs (Intel Xeon).", "ωB97X-D3(BJ) relaxation of a complex, its vibrations, and single points in four functionals, in PySCF, 3 runs (39 atoms): 18,903 to 29,256 s each on 32 vCPUs (AMD EPYC)."]}